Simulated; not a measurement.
{"formula": "Hf2NbGe", "space_group": "P4/mmm", "property": "orbital make-up of the electronic states", "method": {"name": "r²SCAN, with Löwdin's projections of the states", "program": "our DFT code", "known_error": "In our tests on 61 crystals, our DFT code and VASP agreed within 0.05 eV on a centre and 1 point on a share nine times in ten, but another choice of orbitals often changes a share by 10 to 60% of itself, and typically moves a centre by 0.1 eV, or by 0.3 for an early metal's d and 0.7 for a metal's p."}, "notes": ["Our DFT code projects the states on free atoms' orbitals, made orthogonal by Löwdin's method, and our own script averages over energy, so counts and shares are approximate.", "A shell's centre is the mean energy of the middle 80% of its filled states, over all its element's atoms, and its marks are the means around their 10% and 90% points. Its count includes its share of the bonds, so a formally empty shell has one too.", "Energies are from the Fermi level, and states are counted down to −17 eV. A shell may have gaps between its marks, so its centre is a mean and needn't be a level. Weight in a distant band can pull a mark far out, and the centre too.", "Densities of states are of both spins, and are converged to about 5%, except beside narrow peaks and in dips. Those at the Fermi level are averaged over about 0.1 eV, so beside a steep edge they take in its tail.", "The rest of the states lies in shells that aren't named, such as most elements' outer s, or in no orbital, as between the atoms. Most metals' empty p shells aren't projected on, so their neighbours' counts and shares take in part of that weight.", "These states are calculated without spin–orbit coupling, which would split Hf 5d."], "structure": {"cell": {"a": 3.511, "c": 6.138}, "sites": [["Hf", "2g", 0, 0, 0.2569], ["Nb", "1c", 0.5, 0.5, 0], ["Ge", "1d", 0.5, 0.5, 0.5]], "relaxed_in": "r²SCAN", "starting_structure": "a guess, made by putting other elements into a known structure and scaling its cell"}, "values": {"filled_shells": {"Hf 5d": {"electrons_per_atom": 3.0, "centre_eV": -1.8, "lower_mark_eV": -5.2, "upper_mark_eV": -0.4}, "Nb 4d": {"electrons_per_atom": 4.3, "centre_eV": -1.36, "lower_mark_eV": -3.2, "upper_mark_eV": -0.3}, "Ge 4s": {"electrons_per_atom": 1.3, "centre_eV": -9.03, "lower_mark_eV": -10.2, "upper_mark_eV": -5.7}, "Ge 4p": {"electrons_per_atom": 3.0, "centre_eV": -2.92, "lower_mark_eV": -5.2, "upper_mark_eV": -0.7}}, "states_at_the_fermi_level_per_eV_per_atom": 0.74, "mean_states_per_eV_per_atom_in_ranges_from_the_fermi_level": {"−1.5 to 0 eV": 1.12, "−0.3 to 0 eV": 0.84, "0 to 0.3 eV": 0.51, "0 to 1.5 eV": 0.53}, "shares_at_the_fermi_level_percent": {"Hf 5d": 51, "Nb 4d": 32, "Ge 4p": 10, "Ge 4s": 1, "the rest": 7}, "states_at_the_fermi_level_per_eV_per_atom_of_its_element": {"Hf 5d": 0.76, "Nb 4d": 0.95, "Ge 4s": 0.016, "Ge 4p": 0.28}}, "ground_state": {"method": "r²SCAN", "program": "our DFT code", "energy_above_hull_meV_per_atom": 174, "magnetic_order": "none"}, "notes_on_the_results": {"notes": ["Within 1.5 eV of the Fermi level the density of states, per eV and atom and averaged over about 0.1 eV, is highest (1.59) at −0.70 eV. It stays above half of that from −1.18 to −0.08 eV. Within 1.5 eV of the Fermi level it is lowest (0.31) at +0.30 eV."]}, "run_times": {"this_property": ["Our DFT code, r²SCAN single point with density of states (4 atoms, 600 k-points, 3,971-point k-mesh for the density of states): 20 s on 4 vCPUs (AMD EPYC)."]}}